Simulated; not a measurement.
{"reaction": "TiI4 + Al(C2H5)3 → Ti(C2H5)I3 + Al(C2H5)2I", "what": "Exchange of ligands in the gas: I on Ti changes places with C2H5 on the Al of Al(C2H5)3.", "about": "One reaction of two uncharged molecules in the gas. The first is a precursor for atomic layer or chemical vapour deposition, a fragment of one or the product of its earlier exchanges, and the other a co-reactant, etchant, by-product or radical that it may meet. Such reactions run where doses overlap, and are only analogues of those on a surface. The reaction was listed by rule, so the same pair may react faster in another way, and its molecules may never have been made. Each is taken as a monomer, though some, such as BH3 and many of Al's, dimerise. Formulas show which atoms are joined, and no multiple bonds.", "method": {"program": "PySCF 2.15.1, in Gaussian basis sets with density fitting. Elements beyond Kr have scalar-relativistic core potentials, and lighter ones no relativity.", "search": "The learned potential OrbMol-v2 searched each molecule's shapes, conformers and spins. It sought the path from random guesses with the bonds half made, and by drawing the free molecules together, and followed each saddle down on both sides. Isomers of one complex are taken to interconvert freely.", "structures": "The lowest few forms of each molecule and the lowest path's saddles were relaxed in ωB97X-D3(BJ), in def2-TZVP with def2-SVP on C and H. So were that path's intermediates, and the reactants' complex and the deepest one where the potential binds them by over 34 kJ/mol, in one whole spin. That functional also gave the harmonic vibrations (by finite differences), the dipoles, the Mayer bond orders and the Hirshfeld charges, whose free atoms are spherical, spin-restricted Hartree–Fock ones.", "energies": "Single points on those structures in def2-TZVPD, with no counterpoise correction. ωB97M-V is the main method, and each molecule has the spin that is lowest in it. Open shells are unrestricted, and so is a singlet saddle, pair's complex or molecule with a partly filled d shell, where ωB97X-D3(BJ) finds that lower. Those states were tested for stability only in that functional, from which the others start. The d⁰ molecules of Cr, Ru and Os were tested too, unless a doubt says otherwise, but are taken as open shells only where all four functionals prefer that by 8 kJ/mol or more, since exact exchange favours it. Other singlet molecules are restricted and untested. r²SCAN has no exact exchange, and usually puts barriers too low. Spin–orbit coupling is left out, but for the levels of free O, OH and halogen atoms, which are from separate first-order PBE0 runs in our DFT code.", "CCSD(T)": "On restricted Hartree–Fock orbitals with a frozen core, in def2-TZVPP, plus MP2's change on going to def2-QZVPP. It isn't extrapolated to a complete basis. Transition metals' outer s and p shells, and the d shells of Ga to Br and In to I, are correlated in these valence bases with no counterpoise correction, which overbinds their saddles and complexes (by up to 26 kJ/mol, or 39%, in a few tests in MP2).", "thermal_terms": "Ideal gases at 1 bar, of rigid rotors with unscaled harmonic vibrations, each in one conformer. The entropy of modes under about 100 cm⁻¹ is damped by Grimme's formula. All the methods share these terms.", "rates": "Transition-state theory from the free reactants over each saddle, with Eckart's tunnelling. That is in series with their meeting, as hard spheres 5 Å across, and with the products' parting, by detailed balance with such a meeting (or for a single product, with its falling apart at kT/h). They're forward rates, in the limit of high pressure, with any complex in a steady state. An error of 10 kJ/mol changes one eightfold at 300 °C. The shared entropies' error can be tenfold too, and isn't in the spread."}, "known_errors": ["Against measurements on small molecules, ωB97M-V missed three of our five marks. Its reaction enthalpies are off by 7 kJ/mol on average (8%) in 27 cases with no transition metal, which passed, and by 20 (24%) in 14 with one, which missed. Its 16 rates of abstraction are off threefold on average, which passed. Its 12 other rates are off twentyfold, and their changes between like cases by 106%, which missed. The worst are its only two of transition metals: Ti(NMe2)4 with NH3 is ten million times too slow, for no known reason, and Fe(CO)4 with H2, which changes spin, 20,000 times too fast. Its 20 activation energies are off by 7 kJ/mol (42%), which missed. In that order CCSD(T), which lacks that Ti case, is off by 6%, 16%, elevenfold, eightfold and 21%. Four more cases have no calculated rate. Nearly all the rates are of silanes and germanes, and none is of Mo, W, Ru, Rh or Ir, nor of an exchange between centres, a silylation, an addition to an oxo or a transfer of O.", "In 47 random cases with a rate, most of them small, a separate search from other random starts gave one over ten times higher in 1 (2%), by 300,000 times, and over ten times lower in 2.", "DFT refines only the potential's lowest saddle for a stage, unless that fails. "], "molecules": {"TiI4": {"spin": "singlet", "reacting_bonds": ["Ti–I 2.49 Å, order 1.33"], "dipole_D": 0.0, "symmetry_number": 12}, "Al(C2H5)3": {"spin": "singlet", "reacting_bonds": ["Al–C 1.96 Å, order 1.03"], "charges_e": ["Al +0.57"], "dipole_D": 0.0, "symmetry_number": 3}, "Ti(C2H5)I3": {"spin": "singlet", "reacting_bonds": ["Ti–C 2.01 Å, order 1.17"], "dipole_D": 2.02, "symmetry_number": 1}, "Al(C2H5)2I": {"spin": "singlet", "reacting_bonds": ["Al–I 2.47 Å, order 1.15"], "charges_e": ["Al +0.51"], "dipole_D": 2.23, "symmetry_number": 2}}, "reaction_enthalpy_at_298_K_kJ_mol": {"ωB97M-V": -34.4, "PBE0-D3(BJ)": -22.5, "r²SCAN-D4": -15.6, "CCSD(T)": -18.5, "range": "18.8 kJ/mol, 83% of their mean size", "signs": "agree"}, "of_which_zero_point_kJ_mol": -0.3, "reaction_entropy_at_298_K_J_mol_K": 27.9, "ωB97M-V_reaction_free_energy_at_1_bar_kJ_mol": {"100 °C": -45.2, "200 °C": -48.6, "300 °C": -52.2, "400 °C": -55.9}, "paths": [{"whole_spin": "singlet", "tries": 264, "path": "The lowest found. A lower one may exist.", "stages": [{"saddle_between": "the reactants' complex and an intermediate with both the old and the new bonds, by descents in DFT", "imaginary_mode_cm-1": "54i", "enthalpy_over_the_free_reactants_at_298_K_kJ_mol": {"ωB97M-V": -13.1, "PBE0-D3(BJ)": -21.3, "r²SCAN-D4": -8.7, "range": "12.6 kJ/mol, 88% of their mean size", "signs": "agree"}, "of_which_zero_point_kJ_mol": 4.4, "entropy_at_298_K_J_mol_K": -192.0, "parting": ["Ti–I 2.57 Å, order 1.08", "Al–C 1.99 Å, order 0.94"], "forming": ["Ti–C 3.12 Å, order 0.11", "Al–I 2.80 Å, order 0.31"], "charge_on_the_first_reactants_atoms_e": 0.23, "structure_Å": "Ti 0.00 0.00 0.00; I -0.29 -0.12 2.48; I -2.11 -1.08 -0.76; I 1.62 -1.73 -1.00; I -0.25 2.27 -1.02; Al 3.45 0.40 -0.93; C 5.09 -0.68 -0.75; H 5.92 0.01 -0.50; H 5.00 -1.35 0.13; C 5.46 -1.49 -2.00; H 6.39 -2.07 -1.88; H 5.60 -0.83 -2.88; H 4.66 -2.21 -2.27; C 3.09 1.31 -2.63; H 2.04 1.20 -2.95; H 3.70 0.83 -3.42; C 3.45 2.81 -2.55; H 4.50 2.96 -2.25; H 3.31 3.33 -3.51; H 2.83 3.33 -1.81; C 2.78 1.16 0.78; H 3.11 2.22 0.76; H 1.69 1.30 0.93; C 3.36 0.45 2.01; H 3.03 0.89 2.96; H 3.07 -0.62 2.02; H 4.46 0.47 1.99"}, {"saddle_between": "an intermediate with both the old and the new bonds and the products' complex, by descents in DFT", "imaginary_mode_cm-1": "51i", "enthalpy_over_the_free_reactants_at_298_K_kJ_mol": {"ωB97M-V": -17.8, "PBE0-D3(BJ)": -13.0, "r²SCAN-D4": 13.3, "range": "31.1 kJ/mol, 212% of their mean size", "signs": "differ"}, "of_which_zero_point_kJ_mol": 4.9, "entropy_at_298_K_J_mol_K": -188.1, "parting": ["Ti–I 2.98 Å, order 0.44", "Al–C 2.94 Å, order 0.07"], "forming": ["Ti–C 2.07 Å, order 1.06", "Al–I 2.53 Å, order 0.90"], "charge_on_the_first_reactants_atoms_e": -0.13, "structure_Å": "Ti 0.00 0.00 0.00; I 2.05 1.75 1.26; I 0.28 -1.38 2.13; I -1.80 -1.44 -1.09; I 1.55 0.04 -2.03; Al 0.92 3.58 -0.07; C -0.08 4.85 1.00; H 0.44 5.82 0.85; H -1.07 4.99 0.53; C -0.23 4.57 2.50; H -0.76 3.62 2.69; H 0.76 4.48 2.99; H -0.78 5.37 3.02; C -1.26 1.63 0.20; H -2.08 1.09 0.70; H -0.91 2.34 0.97; C -1.78 2.33 -1.06; H -2.26 1.61 -1.73; H -0.98 2.81 -1.66; H -2.51 3.12 -0.81; C 1.58 3.86 -1.88; H 1.25 4.87 -2.18; H 1.12 3.16 -2.59; C 3.11 3.75 -1.95; H 3.45 2.73 -1.70; H 3.49 3.98 -2.96; H 3.62 4.44 -1.26"}], "lowest_complexes_found": [{"what": "the products' complex", "enthalpy_over_the_free_reactants_at_298_K_kJ_mol": {"ωB97M-V": -94.4, "PBE0-D3(BJ)": -90.4, "r²SCAN-D4": -59.4, "range": "35.0 kJ/mol, 43% of their mean size", "signs": "agree"}, "entropy_at_298_K_J_mol_K": -169.8, "parting": ["Ti–I 2.80 Å, order 0.66", "Al–C 5.09 Å, order 0.00"], "forming": ["Ti–C 2.03 Å, order 1.17", "Al–I 2.62 Å, order 0.63"], "other_bonds_between_the_two": ["I–Al 2.63 Å, order 0.63"], "charge_on_the_first_reactants_atoms_e": 0.03}, {"what": "an intermediate with both the old and the new bonds", "enthalpy_over_the_free_reactants_at_298_K_kJ_mol": {"ωB97M-V": -37.0, "PBE0-D3(BJ)": -49.9, "r²SCAN-D4": -24.6, "range": "25.3 kJ/mol, 68% of their mean size", "signs": "agree"}, "entropy_at_298_K_J_mol_K": -196.6, "parting": ["Ti–I 2.86 Å, order 0.64", "Al–C 2.02 Å, order 0.67"], "forming": ["Ti–C 2.46 Å, order 0.49", "Al–I 2.56 Å, order 0.70"], "other_bonds_between_the_two": ["Ti–Al 2.65 Å, order 0.24", "Ti–C 2.50 Å, order 0.44"], "charge_on_the_first_reactants_atoms_e": -0.09}]}], "rates": {"°C": [100, 200, 300, 400], "log10_rate_constant_cm3_per_molecule_and_s": {"ωB97M-V": [-14.7, -14.9, -15.0, -15.1], "PBE0-D3(BJ)": [-14.5, -14.7, -14.9, -14.9], "r²SCAN-D4": [-18.1, -17.6, -17.2, -16.9], "range": [3.6, 2.9, 2.3, 2.0]}, "ωB97M-V_log10_chance_per_collision": [-5.0, -5.3, -5.5, -5.6], "ωB97M-V_limited_at_300_°C_by": "a saddle", "ωB97M-V_tunnelling_factor_at_the_highest_saddle": [1.0, 1.0, 1.0, 1.0]}, "doubts": ["Some of these results are doubtful; see the notes after them."], "notes_on_the_results": {"doubts": ["TiI4 didn't converge in PW6B95-D3(BJ).", "Its highest saddle lies below the free reactants in electronic energy, where transition-state theory overstates the rate. No barrier was sought on the way into the complex before it."]}, "run_times": ["search over shapes, conformers and spins, with the learned potential OrbMol-v2, 4 runs (5 to 22 atoms): 17 to 98 s each on 4 vCPUs (AMD EPYC).", "ωB97X-D3(BJ) relaxations and vibrations, and single points in four functionals, in PySCF, 4 runs (5 to 22 atoms): 534 to 1,523 s each on 8 vCPUs (AMD EPYC, Intel Xeon).", "search for a reaction's path, with the learned potential OrbMol-v2, 2 runs (27 atoms): 1,146 to 1,535 s each on 16 vCPUs (AMD EPYC).", "ωB97X-D3(BJ) saddle search and vibrations, and single points in four functionals, in PySCF, 2 runs (27 atoms): 10,934 to 12,687 s each on 32 vCPUs (AMD EPYC).", "ωB97X-D3(BJ) relaxation of a complex, its vibrations, and single points in four functionals, in PySCF, 2 runs (27 atoms): 4,621 to 5,514 s each on 32 vCPUs (AMD EPYC).", "CCSD(T) in a triple-zeta basis, and MP2 in that and a quadruple-zeta one, in PySCF, 2 runs (5 to 16 atoms): 2,051 to 2,501 s each on 16 vCPUs (AMD EPYC).", "CCSD(T) in a triple-zeta basis, and MP2 in that and a quadruple-zeta one, in PySCF, 2 runs (11 to 22 atoms): 1,993 to 2,631 s each on 32 vCPUs (AMD EPYC)."]}